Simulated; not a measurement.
{"formula": "K(O2)4", "space_group": "P1", "property": "band gap", "method": {"name": "HSE06, without phonons or spin–orbit coupling", "program": "dft", "known_error": "We have no test on such magnets, and in our tests on 44 magnetic insulators of 3d metals HSE06 missed the measured gap by 0.7 eV on average."}, "notes": ["The least direct gap is taken within one spin.", "HSE06's band edges were sought on its k-mesh, at points where the ground state's bands lie at or near their edges, and where its own levels pointed to a narrower gap. So a place that symmetry doesn't fix is usually taken from those bands, and is only rough.", "Coordinates of k are in the reciprocal axes of the conventional cell.", "The remaining notes are on the crystal's structure and ground state.", "A non-collinear magnetic order, of which none was calculated, may be lower.", "r²SCAN+rVV10 can choose the wrong magnetic order, or give one to a crystal that really has none."], "caution": "The crystal's structure or ground state is in some doubt; see the notes after the results.", "values": {"band_gap_eV": 0.79, "gap_type": "indirect, but nearly direct", "valence_top_at": "zone-boundary point k = (0, 0.5, 0)", "conduction_bottom_at": "near k = (0.2, −0.48, 0.35)", "least_direct_gap_eV": 0.8, "least_direct_gap_at": "zone-boundary point k = (0, 0.5, 0)", "sizes_of_the_largest_moments_within_atomic_spheres_μB": {"O": 0.55}}, "structure": {"cell": {"a": 5.247, "b": 5.478, "c": 5.48, "alpha": 90.36, "beta": 105.13, "gamma": 113.7}, "sites": [["K", "1a", 0, 0, 0], ["O", "1a", 0.0076, 0.5756, 0.2992], ["O", "1a", 0.1746, 0.4848, 0.4103], ["O", "1a", 0.2762, 0.0077, 0.6249], ["O", "1a", 0.4386, 0.9079, 0.7439], ["O", "1a", 0.5594, 0.1016, 0.2644], ["O", "1a", 0.7264, 0.005, 0.3822], ["O", "1a", 0.7428, 0.5084, 0.6662], ["O", "1a", 0.9191, 0.428, 0.7923]], "relaxed_in": "r²SCAN+rVV10", "starting_structure": "a guess, made by putting other elements into another crystal's structure, and relaxing or resizing it with learned potentials"}, "ground_state": {"method": "r²SCAN+rVV10", "program": "dft", "energy_above_hull_meV_per_atom": 17, "band_gap_eV": 0.25, "magnetic_order": "ferrimagnetic", "kind_of_order_is_decided_in_this_method": false}, "notes_on_the_results": {"notes": ["Both edges belong to the minority spin.", "The remaining notes are on the crystal's structure and ground state.", "The crystal's relaxation began in space group C2/m with 9 atoms in the primitive cell, and didn't keep that symmetry.", "Started from a learned potential's guess instead, DFT relaxes the crystal into another form, with space group Cmmm and 14.21 Å³ per atom, which is 14 meV per atom lower, and which the energy above the hull doesn't count."]}, "run_times": {"this_property": ["HSE06 single point with band energies, 2 runs (9 atoms, 60 k-points, spin-polarised): 24 s (bands at 9 k-points) and 48 s (bands at 7 k-points) on 16 vCPUs."]}}